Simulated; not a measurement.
{"series": "The cleavage of fcc Cu, with Mn on Cu sites, 1 in 4 cells", "what_changes": "the plane", "about": "These values are gathered from the members' own records, and the series may have further members that aren't given here. A pair of members is compared in the methods that have both. The methods disagree on it if two put it in opposite orders, each by more than any stated margin, and it's otherwise too close to tell if one is within that margin. Signs are counted likewise. A percentage is null where the mean size is within the margin. Agreement between methods doesn't show that they're right.", "quantities": [{"quantity": "the change in the relaxed work of separation, in eV for each guest", "methods_and_checks": ["The work of separation is the energy to part the crystal at a cut, per unit area, and so is the sum of the two new faces' energies. The rigid one moves the two sides apart with no atom relaxed, and the traction is its slope with the opening. The relaxed work's change for each guest is the guest's energy on the new face less that in the crystal, which is the segregation energy in Rice and Wang's theory of embrittlement. A negative one weakens the crystal. The number of guests is fixed, as in a fast fracture, and every cell is neutral. r²SCAN relaxed a member in VASP 6.6.1 (a patched build), and any other functional is a single point on its structures, strained to its own lattice but for HSE06 and r²SCAN+rVV10. On the cases calculated so far, the main method missed its check against published measurements, most of them taken from abstracts or at second hand: against solutes' measured enthalpies of segregation to elements' surfaces, the sign was right in 63 of 69. The size was off by 85% (0.33 eV) at the median of 30, and typically 1.7 times the measured one, and the order was right in 87% of the pairs whose measurements differ by over 30%."], "members": [{"member": "(1 1 1)", "r2SCAN": -0.21, "PBEsol": -0.02, "RPBE": 0.0, "r2SCAN+rVV10": -0.22}, {"member": "(1 0 0)", "r2SCAN": -0.14, "PBEsol": 0.1, "RPBE": 0.1, "r2SCAN+rVV10": -0.17}], "agreement": {"margin": 0.03, "all methods": {"on_each_member's_sign": {"agree": 0, "disagree": 1, "too_close_to_tell": 1}, "on_each_pair's_order": {"agree": 1, "disagree": 0}}, "PBEsol against r2SCAN": {"on_each_member's_sign": {"agree": 0, "disagree": 1, "too_close_to_tell": 1}, "on_each_pair's_order": {"agree": 1, "disagree": 0}, "mean_difference": 0.215, "mean_absolute_difference_as_percent_of_the_mean_size": 122.9, "mean_absolute_difference_in_changes_between_members_as_percent_of_their_mean_size": 71.4}, "RPBE against r2SCAN": {"on_each_member's_sign": {"agree": 0, "disagree": 1, "too_close_to_tell": 1}, "on_each_pair's_order": {"agree": 1, "disagree": 0}, "mean_difference": 0.225, "mean_absolute_difference_as_percent_of_the_mean_size": 128.6, "mean_absolute_difference_in_changes_between_members_as_percent_of_their_mean_size": 42.9}, "r2SCAN+rVV10 against r2SCAN": {"on_each_member's_sign": {"agree": 2, "disagree": 0}, "on_each_pair's_order": {"agree": 1, "disagree": 0}, "mean_difference": -0.02, "mean_absolute_difference_as_percent_of_the_mean_size": 11.4, "mean_absolute_difference_in_changes_between_members_as_percent_of_their_mean_size": 28.6}}}, {"quantity": "the change in the peak of the rigid traction, in per cent", "methods_and_checks": ["The work of separation is the energy to part the crystal at a cut, per unit area, and so is the sum of the two new faces' energies. The rigid one moves the two sides apart with no atom relaxed, and the traction is its slope with the opening. The relaxed work's change for each guest is the guest's energy on the new face less that in the crystal, which is the segregation energy in Rice and Wang's theory of embrittlement. A negative one weakens the crystal. The number of guests is fixed, as in a fast fracture, and every cell is neutral. r²SCAN relaxed a member in VASP 6.6.1 (a patched build), and any other functional is a single point on its structures, strained to its own lattice but for HSE06 and r²SCAN+rVV10. On the cases calculated so far, the main method missed its check against published measurements, most of them taken from abstracts or at second hand: against solutes' measured enthalpies of segregation to elements' surfaces, the sign was right in 63 of 69. The size was off by 85% (0.33 eV) at the median of 30, and typically 1.7 times the measured one, and the order was right in 87% of the pairs whose measurements differ by over 30%."], "members": [{"member": "(1 1 1)", "r2SCAN": -3.1, "PBEsol": -0.8, "RPBE": -1.0, "r2SCAN+rVV10": -3.0}, {"member": "(1 0 0)", "r2SCAN": -2.5, "PBEsol": 0.3, "RPBE": 0.5, "r2SCAN+rVV10": -2.4}], "agreement": {"margin": 1.0, "all methods": {"on_each_member's_sign": {"agree": 0, "disagree": 0, "too_close_to_tell": 2}, "on_each_pair's_order": {"agree": 0, "disagree": 0, "too_close_to_tell": 1}}, "PBEsol against r2SCAN": {"on_each_member's_sign": {"agree": 0, "disagree": 0, "too_close_to_tell": 2}, "on_each_pair's_order": {"agree": 0, "disagree": 0, "too_close_to_tell": 1}, "mean_difference": 2.55, "mean_absolute_difference_as_percent_of_the_mean_size": 91.1, "mean_absolute_difference_in_changes_between_members_as_percent_of_their_mean_size": null}, "RPBE against r2SCAN": {"on_each_member's_sign": {"agree": 0, "disagree": 0, "too_close_to_tell": 2}, "on_each_pair's_order": {"agree": 0, "disagree": 0, "too_close_to_tell": 1}, "mean_difference": 2.55, "mean_absolute_difference_as_percent_of_the_mean_size": 91.1, "mean_absolute_difference_in_changes_between_members_as_percent_of_their_mean_size": null}, "r2SCAN+rVV10 against r2SCAN": {"on_each_member's_sign": {"agree": 2, "disagree": 0}, "on_each_pair's_order": {"agree": 0, "disagree": 0, "too_close_to_tell": 1}, "mean_difference": 0.1, "mean_absolute_difference_as_percent_of_the_mean_size": 3.6, "mean_absolute_difference_in_changes_between_members_as_percent_of_their_mean_size": null}}}]}